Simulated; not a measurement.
{"series": "The size of Bi on a site of Ga in crystals with a gap, at the charge 0", "what_changes": "the host", "about": "These values are gathered from the members' own records, and the series may have further members that aren't given here. A pair of members is compared in the methods that have both. The methods disagree on it if two put it in opposite orders, each by more than any stated margin, and it's otherwise too close to tell if one is within that margin. Signs are counted likewise. A percentage is null where the mean size is within the margin. Agreement between methods doesn't show that they're right.", "quantities": [{"quantity": "the relaxation volume, in Å³", "methods_and_checks": ["Plane-wave PAW DFT, from supercells' stresses, with each method on its own lattice. Against measurements, and as a share of their mean size, HSE06 missed the volumes of 12 dopants in Si, Ge, GaAs and diamond by 20% on average, the pressure shifts of 16 levels in Si, Ge, GaAs and InP by 19%, and the traceless dipoles of 6 defects in Si and diamond by 26%, with every clear sign right. Most of those levels' shifts are largely the band's own. No other host was checked, and so no oxide or nitride."], "members": [{"member": "zinc-blende GaAs", "HSE06": 23.6, "DD-r²SCAN": 23.8, "r²SCAN": 24.1}, {"member": "β-Ga2O3", "HSE06": 17.1, "DD-r²SCAN": 16.7, "r²SCAN": 17.1}], "agreement": {"margin": 0.7, "all methods": {"on_each_member's_sign": {"agree": 2, "disagree": 0}, "on_each_pair's_order": {"agree": 1, "disagree": 0}}, "DD-r²SCAN against HSE06": {"on_each_member's_sign": {"agree": 2, "disagree": 0}, "on_each_pair's_order": {"agree": 1, "disagree": 0}, "mean_difference": -0.1, "mean_absolute_difference_as_percent_of_the_mean_size": 1.5, "mean_absolute_difference_in_changes_between_members_as_percent_of_their_mean_size": 9.2}, "r²SCAN against HSE06": {"on_each_member's_sign": {"agree": 2, "disagree": 0}, "on_each_pair's_order": {"agree": 1, "disagree": 0}, "mean_difference": 0.25, "mean_absolute_difference_as_percent_of_the_mean_size": 1.2, "mean_absolute_difference_in_changes_between_members_as_percent_of_their_mean_size": 7.7}}}]}